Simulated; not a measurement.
{"formula": "Sr2PdHfO6", "space_group": "P2_1/c", "property": "orbital make-up of the electronic states", "method": {"name": "r²SCAN, with Löwdin's projections of the states", "program": "our DFT code", "known_error": "In our tests on 61 crystals, our DFT code and VASP agreed within 0.05 eV on a centre and 1 point on a share nine times in ten, but another choice of orbitals often changes a share by 10 to 60% of itself, and typically moves a centre by 0.1 eV, or by 0.3 for an early metal's d and 0.7 for a metal's p."}, "notes": ["Our DFT code projects the states on free atoms' orbitals, made orthogonal by Löwdin's method, and our own script averages over energy, so counts and shares are approximate.", "A shell's centre is the mean energy of the middle 80% of its filled states, over all its element's atoms, and its marks are the means around their 10% and 90% points. Its count includes its share of the bonds, so a formally empty shell has one too.", "What a shell has below the lowest energy that is counted, as in the 2s bands of N, O and F, is left out, so its count can be short.", "Energies are from the valence-band top, and states are counted down to −12 eV. A shell may have gaps between its marks, so its centre is a mean and needn't be a level. Weight in a distant band can pull a mark far out, and the centre too.", "The shares of the highest filled and the lowest empty state are means over any states that are degenerate with them. Those within 0.3 eV can differ, since a flatter band nearby can outweigh that state.", "The rest of the states lies in shells that aren't named, such as most elements' outer s, or in no orbital, as between the atoms. Most metals' empty p shells aren't projected on, so their neighbours' counts and shares take in part of that weight.", "The empty d shell of Sr is projected on for the shares, and not for the counts.", "The d shell of Sr is wide enough to take in part of the neighbours' states, so its weight in the filled states can be too high.", "These states are calculated without spin–orbit coupling, which would split Hf 5d.", "The remaining notes are on the crystal's structure and ground state.", "In our tests on compounds of Rh, Ir, Pd, Pt or Au with oxygen or a halogen, the gap in r²SCAN was typically 30 to 50% narrower than HSE06's, which may itself be too wide."], "values": {"filled_shells": {"Pd 4d": {"electrons_per_atom": 7.8, "centre_eV": -3.75, "lower_mark_eV": -5.7, "upper_mark_eV": -0.4}, "Hf 5d": {"electrons_per_atom": 1.9, "centre_eV": -3.26, "lower_mark_eV": -5.4, "upper_mark_eV": -1.7}, "O 2p": {"electrons_per_atom": 5.1, "centre_eV": -2.32, "lower_mark_eV": -5.0, "upper_mark_eV": -0.5}}, "shares_within_0.3_eV_of_the_valence_band_top_percent": {"O 2p": 64, "Pd 4d": 31, "Sr 4d": 3, "the rest": 2}, "shares_within_0.3_eV_of_the_conduction_band_bottom_percent": {"Pd 4d": 44, "O 2p": 33, "Hf 5d": 10, "Sr 4d": 1, "the rest": 12}, "shares_of_the_highest_filled_state_percent": {"O 2p": 62, "Pd 4d": 33, "Sr 4d": 3, "Hf 5d": 1, "the rest": 2}, "shares_of_the_lowest_empty_state_percent": {"Pd 4d": 46, "O 2p": 28, "Hf 5d": 13, "Sr 4d": 1, "the rest": 12}}, "structure": {"cell": {"a": 5.676, "b": 5.649, "c": 9.799, "beta": 125.29}, "sites": [["Sr", "4e", 0.2455, 0.0182, 0.749], ["Pd", "2a", 0, 0, 0], ["Hf", "2d", 0.5, 0, 0.5], ["O", "4e", 0.1927, 0.2285, 0.4714], ["O", "4e", 0.2412, 0.7218, 0.4706], ["O", "4e", 0.3019, 0.0061, 0.2463]], "relaxed_in": "r²SCAN", "starting_structure": "a guess, made by putting other elements into another crystal's structure, and relaxing or resizing it with learned potentials"}, "ground_state": {"method": "r²SCAN", "program": "our DFT code", "energy_above_hull_meV_per_atom": 0, "magnetic_order": "none"}, "run_times": {"this_property": ["Our DFT code, r²SCAN single point with density of states, 2 runs (20 atoms, 100 k-points, 700-point k-mesh for the density of states): 51 to 86 s each on 16 vCPUs.", "Of these, the runs added for the analysis of the shells (methods run: r²SCAN) used 23 vCPU-minutes.", "Of these, the runs added for the analysis of the band edges (methods run: r²SCAN) used 14 vCPU-minutes.", "A calculation may also rest on runs that weren't added for it."]}}